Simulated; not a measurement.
{"formula": "V2Te", "space_group": "P4/nmm", "property": "magnetic ground state among collinear orders", "method": {"name": "r²SCAN+rVV10", "program": "dft", "known_error": "On metals of V to Ni other than oxides and halides in our tests, it told rightly whether a magnet has a net moment or is an antiferromagnet in 82 of 96, made strong magnets' net moments 14% too large on average, and gave moments to 13 of 22 that have no magnetic order. Its competing phases and elements may have used one too. Put on one zero, their energies agreed within 0.13 meV per atom in nine of ten, but about one magnetic run in fifty ended in another state."}, "notes": ["The moments are spins alone, and a site's is that within a sphere whose radius is about 0.4 of its atom's shortest bond.", "A label such as V1 counts that element's sites, in the structure's order.", "The values with spin–orbit coupling rest on a further run, with no atom moved and the spins started along c. All the others leave it out.", "r²SCAN+rVV10 can give a metal moments that are too large, or that the real one lacks, and can choose the wrong order."], "caution": "Some of these results are doubtful; see the notes after them.", "structure": {"origin_choice": 2, "cell": {"a": 3.237, "c": 10.495}, "sites": [["V", "2c", 0.25, 0.25, 0.0676], ["V", "2c", 0.25, 0.25, 0.8073], ["Te", "2c", 0.25, 0.25, 0.3388]], "relaxed_in": "r²SCAN+rVV10", "starting_structure": "a guess, made by putting other elements into a structure that a learned potential had relaxed, and scaling its cell"}, "values": {"magnetic_order": "antiferromagnetic", "kind_of_order_is_decided_in_this_method": false, "net_moment_μB_per_formula_unit": 0.0, "site_moments_μB": {"V1": [0.5, -0.5], "V2": [0.94, -0.94], "Te": [0.07, -0.07]}, "with_spin_orbit": {"sizes_of_spin_moments_μB": {"V": {"from": 0.51, "to": 0.91}}}, "without_it_on_the_same_k_points": {"sizes_of_spin_moments_μB": {"V": {"from": 0.52, "to": 0.91}}}, "list_of_orders": [{"order": "spins opposed in all of the V1–V2 pairs at 2.65 Å, none of the V1–V1 pairs at 2.70 Å and none of the V2–V2 pairs at 6.77 Å", "energy_meV_per_magnetic_atom": 0}, {"order": "the ground state's order (spins opposed in all of the V1–V2 pairs at 2.65 Å, none of the V1–V1 pairs at 2.70 Å and all of the V2–V2 pairs at 6.77 Å)", "energy_meV_per_magnetic_atom": 0.3}, {"order": "spins opposed in half of the V1–V2 pairs at 2.65 Å, half of the V1–V1 pairs at 2.70 Å and half of the V2–V2 pairs at 6.77 Å", "energy_meV_per_magnetic_atom": 10.6}]}, "ground_state": {"method": "r²SCAN+rVV10", "program": "dft", "energy_above_hull_meV_per_atom": 221}, "notes_on_the_results": {"notes": ["By their coarse meshes of k-points, the list's energies can be several meV off.", "The magnetic order is undecided, since the lowest states are too close to rank with confidence. One of them has a net moment of 0.4 μB per formula unit, and the values are for another. Spins are opposed in all of the V1–V2 pairs at 2.64 Å and in none of the V1–V1 pairs at 2.69 Å.", "This is the lowest state found from 15 collinear starts. The list's distances and energies, per V, are from rougher runs with fewer k-points, on the structure relaxed from parallel spins. With the two compared states relaxed and with the full k-points, this state lies 0.5 meV per V below the state that parallel spins led to. The order that is lowest in the list ends 0.5 meV per V above this one. Some spins of a parallel start turned over by themselves, so there is no relaxed parallel state to compare with. The list leaves out further states, from +15.5 up."]}}